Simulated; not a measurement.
{"formula": "Fr2GeS3", "space_group": "C2/m", "property": "band gap", "method": {"name": "HSE06, without phonons or spin–orbit coupling, but for the values that name the coupling", "program": "dft", "known_error": "In our tests on 150 semiconductors to which it gave 1 to 4 eV, HSE06 missed the measured gap by 0.3 eV on average, and was up to about 1 eV too narrow in ionic ones."}, "notes": ["The change that spin–orbit coupling makes to the gap is from HSE06 made self-consistent with it.", "Coordinates of k are in the reciprocal axes of the conventional cell.", "The remaining notes are on the crystal's structure and ground state.", "Rough estimates, from structures that learned potentials relaxed, put some other structures of this formula higher, and DFT didn't calculate them.", "Nearly all the compounds of Fr from which the hull is built are copies of like elements' compounds, so a missing competing phase is likelier than usual."], "structure": {"cell": {"a": 13.885, "b": 7.286, "c": 10.062, "beta": 124.57}, "sites": [["Fr", "4i", 0.0784, 0, 0.3561], ["Fr", "4i", 0.2988, 0, 0.1832], ["Ge", "4i", 0.3861, 0, 0.8208], ["S", "4g", 0, 0.2703, 0], ["S", "4i", 0.2144, 0, 0.7763], ["S", "4i", 0.3917, 0, 0.6108]], "relaxed_in": "r²SCAN+rVV10", "starting_structure": "a guess, made by putting other elements into another crystal's structure, with its cell estimated from like compounds, by learned potentials and a fit to DFT's volumes"}, "values": {"band_gap_eV": 3.49, "gap_type": "indirect", "valence_top_at": "Γ", "conduction_bottom_at": "zone-boundary point k = (1, 0, −0.5)", "least_direct_gap_eV": 3.6, "least_direct_gap_at": "zone-boundary point k = (1, 0, −0.5)", "band_gap_with_spin_orbit_eV": 3.48, "least_direct_gap_with_spin_orbit_eV": 3.56}, "ground_state": {"method": "r²SCAN+rVV10", "program": "dft", "energy_above_hull_meV_per_atom": 0, "band_gap_eV": 2.77, "band_gap_with_spin_orbit_eV": 2.76, "magnetic_order": "none"}, "run_times": {"this_property": ["HSE06 single point with band energies (12 atoms, 30 k-points, bands at 5 k-points): 37 s on 32 vCPUs (Intel Xeon).", "HSE06 single point (12 atoms, 12 k-points): 13 s on 16 vCPUs (Intel Xeon).", "HSE06+SOC single point (12 atoms, 12 k-points): 7.5 min on 32 vCPUs (Intel Xeon).", "Together these used 4.4 vCPU-hours."]}}